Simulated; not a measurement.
{"formula": "Cm(H2PO2)3·H2O", "space_group": "P-1", "property": "magnetic ordering temperature, exchange couplings and magnons", "method": {"name": "r²SCAN+rVV10 fit to collinear orders' energies, with a classical Monte Carlo", "program": "The DFT code and UppASD 6.0.2", "known_error": "Our tests had too few crystals with such spins to give its error."}, "notes": ["These values belong to the calculated collinear order, which may well not be the real one, and another order would have others.", "The couplings are from the energies of collinear orders, with the relaxed crystal held. 16 runs were made, in cells of up to 76 atoms. The k-meshes have 12 to 36 points.", "The Curie–Weiss temperature is much rougher than an ordering temperature, and can have the wrong sign where couplings compete.", "With the same couplings, quantum spins S would have mean-field and Curie–Weiss temperatures (S + 1)/S times as large as these classical ones.", "The remaining notes are on the crystal's structure and ground state.", "Nearly all the compounds of Cm from which the hull is built are copies of like elements' compounds, so a missing competing phase is likelier than usual.", "The gap in r²SCAN+rVV10 is typically 20 to 30% too narrow, by our tests.", "With spin–orbit coupling a gap in r²SCAN+rVV10 is usually too narrow, so it needn't be nearer the real one than the gap without.", "r²SCAN+rVV10 can choose the wrong magnetic order, or give one to a crystal that really has none."], "caution": "Some of these results are doubtful; see the notes after them.", "values": {"curie_temperature_K": null}, "structure": {"cell": {"a": 7.025, "b": 7.883, "c": 8.62, "alpha": 110.35, "beta": 97.73, "gamma": 106.05}, "sites": [["Cm", "2i", 0.1501, 0.3145, 0.3741], ["H", "2i", 0.0582, 0.3575, 0.8849], ["H", "2i", 0.1694, 0.9934, 0.5435], ["H", "2i", 0.1882, 0.7868, 0.4647], ["H", "2i", 0.2326, 0.1714, 0.9196], ["H", "2i", 0.357, 0.6603, 0.9233], ["H", "2i", 0.3762, 0.8927, 0.8309], ["H", "2i", 0.4564, 0.8608, 0.2568], ["H", "2i", 0.4519, 0.5628, 0.1232], ["P", "2i", 0.0346, 0.1852, 0.9095], ["P", "2i", 0.3566, 0.697, 0.7745], ["P", "2i", 0.468, 0.6987, 0.2872], ["O", "2i", -0.0137, 0.2123, 0.0805], ["O", "2i", 0.1158, 0.9803, 0.2467], ["O", "2i", 0.1351, 0.8679, 0.5503], ["O", "2i", 0.1512, 0.5715, 0.6454], ["O", "2i", 0.2804, 0.6235, 0.3453], ["O", "2i", 0.3223, 0.2466, 0.599], ["O", "2i", 0.4608, 0.3335, 0.2891]], "relaxed_in": "r²SCAN+rVV10", "starting_structure": "a guess, made by putting other elements into another crystal's structure, with its cell estimated from like compounds, by learned potentials and a fit to DFT's volumes"}, "ground_state": {"method": "r²SCAN+rVV10", "program": "dft", "energy_above_hull_meV_per_atom": 49, "magnetic_order": "ferromagnetic", "kind_of_order_is_decided_in_this_method": false}, "notes_on_the_results": {"notes": ["Because of the f moments of Cm, none of the figures below is given as a value.", "They are fitted to E = −Σ J e·e over pairs of unit vectors, so a positive J favours parallel spins. There are 7 couplings, out to 8.2 Å, which take in those of longer bonds. Of the couplings, 2 are too small to tell from none, and taken as none. The fit misses the energies by 0.00 meV per spin, where those energies span 0.13 meV per spin. The spins are Cm 7.0 μB, by the orders' net moments. Spin–orbit coupling is left out, and the functional describes the f moments of Cm badly, so what follows may be far from the truth. One of the orders lies 0.06 meV per spin below the calculated order.", "The chief couplings in meV, each with the first atom's number of such neighbours: Cm–Cm +0.07 (1 at 4.24 Å), −0.03 (1 at 4.71 Å), 0.00 (1 at 6.06 Å), −0.04 (1 at 6.24 Å), 0.00 (2 at 7.03 Å).", "All of one atom's couplings add up to: Cm 0.00 meV.", "Cooled in UppASD, the model ends in another collinear order, 0.06 meV per spin below this order. That gain is 98.5% of the cooled state's energy. In that state the Cm–Cm pairs at 4.71 Å that are parallel in this order have a mean cosine of −1.00, and the Cm–Cm pairs at 6.24 Å that are parallel in this order have a mean cosine of −1.00.", "In a classical Monte Carlo (UppASD) the cooled state orders at 0.22 K, against 0.50 K in mean field. That state isn't the collinear order that was calculated. The Curie–Weiss temperature is +0.01 K for these classical spins.", "The remaining notes are on the crystal's structure and ground state.", "The magnetic order is undecided, since the lowest states are too close to rank with confidence.", "The gap depends on the order: in r²SCAN+rVV10 and on the same k-points, another state, with opposed spins and no net moment, has a gap that is 0.12 eV wider."]}, "run_times": {"this_property": ["r²SCAN+rVV10 single point, 16 runs (spin-polarised): from 40 s to 4.6 min (both of those: 76 atoms, 12 k-points) on 16 vCPUs (Intel Xeon), summing to 24 min.", "UppASD, classical Heisenberg Monte Carlo temperature scan with the model's ground state (2 spins and 6 couplings per cell, supercells of some thousands of spins): 19 s on 16 vCPUs (Intel Xeon).", "Together these used 6.5 vCPU-hours."]}}